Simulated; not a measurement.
{"material": "R3m NiS(02-21) on Cmce KO(010)", "family": "metals on semiconductors and insulators", "design": {"substrate": "KO", "film": "NiS", "fit": 1}, "method": "One abrupt interface between two stoichiometric slabs in vacuum, at 0 K, with the film strained to the substrate. Indices are on the axes of each space group's standard setting. Each crystal was relaxed beforehand in r²SCAN+rVV10 in VASP. The learned potential PET-MAD ranked its faces and endings, and with D3 chose the arrangement, and but for magnetic metals and some other magnets set the film's thinning and inner displacements and each slab's far face, which DFT holds as they are. r²SCAN+rVV10 in our DFT code (PAW, 480 eV, dipole correction) relaxed up to 6 Å on each side of the interface, and the same atoms of each slab alone, for up to three pairs of endings. The values are those of the pair with the highest work of separation less the cost of its two cuts, which is the potential's less what the bare slabs gain in DFT. Band edges are those of the unstrained bulk crystals in HSE06, plus any spin–orbit shift from r²SCAN in VASP, lined up by the atoms' potentials in each slab's middle, and followed to the interface along any field there.", "check_against_measurements": {"summary": "The barriers were compared with published measurements on 249 pairs, whatever face was measured and with a pair's two barriers related by its measured gap, and were 0.45 eV off for electrons and 0.53 for holes (root mean square), with the largest misses on wide gaps. Their differences between two substrates under one metal beat predicting none, though for electrons only narrowly without the gaps of over 5 eV, but those between two metals on one substrate didn't: they were 0.44 eV off against 0.38, though 70% of those measured at 0.2 eV or more had the right sign. The works were compared with those of 62 pairs, mostly from liquid drops on ceramics or glass and then raised by 28% (the median by which the solid metals' calculated surface energies exceed their liquids' measured surface tensions), and were 0.76 J/m² too high on average, most of all on nitrides, SiC and diamond, and their differences were worse than predicting none (1.04 against 0.54 J/m²). The dipole is unchecked. Where two metals' barriers were calculated to differ by 0.65 eV or more, the measured difference was typically a third of that, so a ranking of metals is the calculation's, and may not hold in real contacts. The 25 electron barriers that were calculated at 0.6 eV or less, with 1.5 eV or more for holes, were 0.5 eV too low on average. About a fifth of the library was added after this comparison: most of its magnets, ordered alloys and semimetals, every crystal of over 24 atoms, and those with Pr, Nd or a noble gas. Eleven electron barriers with those metals, seven of them Cr's, were then 0.77 eV off, or 0.43 without Cr on BN, which was 2.2 eV too low. Three more were stopped unfinished.", "properties": {"electron barrier": {"bar": "missed, with an error in a change of substrate of 0.63 eV, against a bar of 0.40 and 1.31 for predicting no change", "least_change_taken_as_resolved": "0.65 eV"}, "hole barrier": {"bar": "missed, with an error in a change of substrate of 0.80 eV, against a bar of 0.40 and 1.71 for predicting no change", "least_change_taken_as_resolved": "0.8 eV"}}, "failed": {"a barrier's change between two metals on one substrate": "an error of 0.44 eV, against a bar of 0.40 and 0.38 for predicting no change", "work of separation": "an error in a change of 1.04 J/m², against a bar of 0.45 and 0.54 for predicting no change"}}, "known_limit": "Against measurements of liquid metals on crystals with a gap, this method's works of separation did worse than predicting no change. They are those of ideal, clean faces, and can be many times the measured ones, above all on diamond, SiC and nitrides.", "warnings": ["Nothing tests how far the two crystals would react in time, or whether this interface could be grown. Other faces, endings or oxygen contents can give very different values."], "caution": "Some of these results are doubtful; see the notes after them.", "substrate": {"formula": "KO", "space_group": "Cmce", "lattice_lengths_A": [6.664, 6.911, 6.423], "face": "(010)", "cells_in_the_ending": 1, "outer_planes_before_relaxing": "K₂, O₂ at 0.5 Å, O₂ at 1.7 Å, K₂ at 2.2 Å", "on_the_relaxed_bare_face": "each element's outermost atom lies at a depth of 0.0 Å for K and 0.3 Å for O", "hse06_gap_eV": 4.24, "r2scan_rvv10_gap_without_spin_orbit_coupling_eV": 2.93, "spin_orbit_coupling_included": false, "bare_ionisation_energy_eV": 3.51, "bare_electron_affinity_eV": -0.72}, "film": {"formula": "NiS", "space_group": "R3m", "lattice_lengths_A": [9.471, 9.471, 3.118], "face": "(02-21)", "cells_in_the_ending": 1, "outer_planes_before_relaxing": "Ni, S₂ at 0.9 Å, Ni₂ at 1.2 Å, S at 1.7 Å", "on_the_relaxed_bare_face": "each element's outermost atom lies at a depth of 0.0 Å for S and 0.7 Å for Ni", "note": "The lattice lengths are the unstrained crystal's, and the bare levels the strained film's.", "bare_work_function_eV": 5.36}, "fit": "4 cells of NiS(02-21) on 3 of KO(010), with [01-1-4] along [100], in 128.4 Å² and 264 atoms; the film is strained by +1.7% and −3.0% in the plane and +1.1% along its normal", "values": {"electron_barrier_eV": 3.3, "hole_barrier_eV": 0.94, "work_of_separation_J_per_m2": 0.59, "shortest_distance_across_A": 3.1, "interface_dipole_eV": 2.78}, "standard_errors": {}, "definitions": {"electron_barrier_eV": "The substrate's conduction edge less the Fermi level.", "hole_barrier_eV": "The Fermi level less the substrate's valence edge.", "work_of_separation_J_per_m2": "The energy to part the interface into two relaxed slabs, with the film still strained.", "shortest_distance_across_A": "The shortest distance between an atom of the substrate and one of the film.", "interface_dipole_eV": "How far joining raises the film's levels against the substrate's, from where a common vacuum level puts them."}, "search": ["the learned potential PET-MAD, with D3's dispersion, relaxed 32 placings, and has a work of separation of 0.68 J/m² for this one", "KO ends, before relaxing and in one cell of its face, in K₂, O₂ at 0.5 Å, O₂ at 1.7 Å, K₂ at 2.2 Å", "NiS ends, before relaxing and in one cell of its face, in Ni, S₂ at 0.9 Å, Ni₂ at 1.2 Å, S at 1.7 Å"], "other_endings": [], "bonding": "shortest distance across 3.10 Å (S–O, the film's atom first); contacts within 1.17 times their covalent radii and 0.7 Å of both atoms' shortest: S–K 9.3 per nm² at 3.13–3.39 Å, Ni–K 6.2 per nm² at 3.30–3.69 Å", "structure": {"cell_A": [[0.0, 6.664, 0.0], [-19.27, 0.0, 0.0], [0.0, 0.0, 46.08]], "symbols": "K K O O O O K K K K O O O O K K K K O O O O K K K K O O O O K K K K O O O O K K K K O O O O K K K K O O O O K K K K O O O O K K K K O O O O K K K K O O O O K K K K O O O O K K K K O O O O K K K K O O O O K K K K O O O O K K K K O O O O K K K K O O O O K K K K O O O O K K K K O O O O K K S Ni Ni S S Ni S Ni Ni S S Ni S Ni Ni S S Ni S Ni Ni S S Ni S Ni Ni S S Ni S Ni Ni S S Ni S Ni Ni S S Ni S Ni Ni S S Ni S Ni Ni S S Ni S Ni Ni S S Ni S Ni Ni S S Ni S Ni Ni S S Ni S Ni Ni S S Ni S Ni Ni S S Ni S Ni Ni S S Ni S Ni Ni S S Ni S Ni Ni S S Ni S Ni Ni S S Ni S Ni Ni S S Ni S Ni Ni S S Ni", "substrate_atoms": 144, "positions_from_the_learned_potential_A": [[-8.03, 1.67, 6.64], [-8.04, 5.01, 6.64], [-12.54, 0.0, 7.0], [-9.95, 3.34, 6.99], [-6.96, 0.0, 8.26], [-9.1, 3.33, 8.26], [-11.24, 5.01, 8.6], [-11.24, 1.67, 8.6], [-8.03, 5.0, 10.01], [-8.04, 1.67, 10.01], [-12.4, 3.33, 10.42], [-10.08, 6.66, 10.42], [-6.87, 3.33, 11.64], [-9.19, 0.0, 11.64], [-11.24, 1.67, 12.13], [-11.24, 5.0, 12.13], [-8.03, 1.67, 13.38], [-8.03, 5.0, 13.38], [-12.4, 0.0, 13.87], [-10.08, 3.33, 13.87], [-6.87, 0.0, 15.1], [-9.19, 3.33, 15.1], [-11.24, 5.0, 15.58], [-11.24, 1.67, 15.58], [-8.03, 5.0, 16.84], [-8.03, 1.67, 16.84], [-12.4, 3.33, 17.33], [-10.08, 0.0, 17.33], [-6.87, 3.33, 18.55], [-9.19, 0.0, 18.55], [-11.24, 1.67, 19.04], [-11.24, 5.0, 19.04], [-8.03, 1.67, 20.29], [-8.03, 5.0, 20.29], [-12.4, 0.0, 20.78], [-10.08, 3.33, 20.78], [-6.87, 6.66, 21.98], [-9.19, 3.33, 21.98], [-11.25, 4.99, 22.45], [-11.28, 1.69, 22.45], [-8.01, 5.04, 23.89], [-8.03, 1.71, 23.88], [-12.37, 3.35, 24.12], [-10.23, 6.66, 24.09], [-6.65, 3.37, 25.3], [-9.39, 0.05, 25.3], [-11.33, 1.65, 25.91], [-11.14, 4.94, 26.0], [-1.61, 1.67, 6.64], [-1.61, 5.01, 6.64], [-6.12, 0.0, 7.0], [-3.52, 3.34, 6.99], [-0.54, 0.0, 8.26], [-2.68, 3.33, 8.26], [-4.82, 5.01, 8.6], [-4.82, 1.67, 8.6], [-1.6, 5.0, 10.01], [-1.61, 1.67, 10.01], [-5.98, 3.33, 10.42], [-3.66, 6.66, 10.42], [-0.44, 3.33, 11.64], [-2.77, 0.0, 11.64], [-4.82, 1.67, 12.13], [-4.82, 5.0, 12.13], [-1.61, 1.67, 13.38], [-1.61, 5.0, 13.38], [-5.98, 0.0, 13.87], [-3.66, 3.33, 13.87], [-0.44, 0.0, 15.1], [-2.77, 3.33, 15.1], [-4.82, 5.0, 15.58], [-4.82, 1.67, 15.58], [-1.61, 5.0, 16.84], [-1.61, 1.67, 16.84], [-5.98, 3.33, 17.33], [-3.66, 0.0, 17.33], [-0.44, 3.33, 18.55], [-2.77, 0.0, 18.55], [-4.82, 1.67, 19.04], [-4.82, 5.0, 19.04], [-1.61, 1.67, 20.29], [-1.61, 5.0, 20.29], [-5.98, 0.0, 20.78], [-3.66, 3.33, 20.78], [-0.46, 6.65, 21.98], [-2.74, 3.33, 21.97], [-4.77, 5.03, 22.45], [-4.8, 1.65, 22.45], [-1.53, 5.04, 23.94], [-1.63, 1.77, 23.88], [-5.82, 3.32, 24.09], [-3.68, 0.01, 24.13], [-0.13, 3.4, 25.38], [-2.86, 0.07, 25.35], [-4.9, 1.61, 26.0], [-4.71, 4.98, 25.92], [-14.46, 1.67, 6.64], [-14.46, 5.01, 6.64], [-18.96, 0.0, 7.0], [-16.37, 3.34, 6.99], [-13.38, 0.0, 8.26], [-15.52, 3.33, 8.26], [-17.66, 5.01, 8.6], [-17.67, 1.67, 8.6], [-14.45, 5.0, 10.01], [-14.46, 1.67, 10.01], [-18.83, 3.33, 10.42], [-16.5, 6.66, 10.42], [-13.29, 3.33, 11.64], [-15.62, 0.0, 11.64], [-17.66, 1.67, 12.13], [-17.66, 5.0, 12.13], [-14.45, 1.67, 13.38], [-14.45, 5.0, 13.38], [-18.83, 0.0, 13.87], [-16.5, 3.33, 13.87], [-13.29, 0.0, 15.1], [-15.62, 3.33, 15.1], [-17.66, 5.0, 15.58], [-17.66, 1.67, 15.58], [-14.45, 5.0, 16.84], [-14.45, 1.67, 16.84], [-18.83, 3.33, 17.33], [-16.5, 0.0, 17.33], [-13.29, 3.33, 18.55], [-15.62, 0.0, 18.55], [-17.66, 1.67, 19.04], [-17.66, 5.0, 19.04], [-14.45, 1.67, 20.29], [-14.45, 5.0, 20.29], [-18.83, 0.0, 20.78], [-16.5, 3.33, 20.78], [-13.31, 0.0, 21.97], [-15.6, 3.32, 21.98], [-17.71, 4.93, 22.48], [-17.62, 1.59, 22.48], [-14.42, 5.12, 23.89], [-14.53, 1.72, 23.94], [-18.6, 3.12, 24.19], [-16.72, 6.45, 24.2], [-13.18, 3.41, 25.35], [-15.92, 0.08, 25.38], [-18.22, 1.15, 26.07], [-17.09, 4.49, 26.07], [-15.24, 4.07, 39.44], [-13.98, 2.49, 38.77], [-16.5, 2.49, 38.77], [-12.08, 3.58, 38.83], [-18.4, 3.58, 38.83], [-15.24, 5.65, 37.93], [-15.24, 2.36, 36.97], [-18.76, 3.98, 36.62], [-11.73, 3.98, 36.62], [-16.84, 5.1, 36.26], [-13.64, 5.1, 36.26], [-15.24, 3.84, 35.33], [-15.24, 0.61, 34.6], [-13.97, 5.54, 34.07], [-16.51, 5.54, 34.07], [-16.86, 3.31, 33.75], [-13.62, 3.31, 33.75], [-15.25, 2.03, 32.87], [-15.24, 5.49, 32.07], [-13.98, 3.72, 31.55], [-16.52, 3.75, 31.6], [-12.13, 4.93, 31.28], [-18.37, 4.93, 31.32], [-15.36, 0.4, 30.48], [-15.1, 3.64, 29.39], [-18.58, 5.48, 29.26], [-11.82, 5.51, 29.19], [-16.7, 6.55, 28.73], [-13.15, 0.13, 27.99], [-14.74, 5.59, 28.64], [-5.61, 4.07, 39.44], [-4.34, 2.49, 38.77], [-6.87, 2.49, 38.77], [-2.45, 3.58, 38.83], [-8.76, 3.58, 38.83], [-5.61, 5.65, 37.93], [-5.61, 2.36, 36.97], [-9.12, 3.98, 36.62], [-2.09, 3.98, 36.62], [-7.21, 5.1, 36.26], [-4.0, 5.1, 36.26], [-5.6, 3.84, 35.33], [-5.61, 0.61, 34.6], [-4.34, 5.54, 34.07], [-6.87, 5.54, 34.07], [-7.22, 3.31, 33.75], [-3.99, 3.31, 33.75], [-5.59, 2.04, 32.86], [-5.6, 5.51, 32.1], [-4.33, 3.77, 31.58], [-6.89, 3.73, 31.58], [-2.42, 4.84, 31.2], [-8.79, 4.84, 31.2], [-5.49, 0.41, 30.5], [-5.68, 3.75, 29.62], [-8.86, 5.55, 29.11], [-2.42, 5.36, 29.1], [-7.7, 0.41, 27.95], [-4.31, 6.56, 28.69], [-6.33, 5.62, 28.72], [-0.79, 0.74, 39.44], [-18.8, 5.82, 38.77], [-2.05, 5.83, 38.77], [-16.9, 0.25, 38.83], [-3.95, 0.24, 38.83], [-0.79, 2.32, 37.93], [-0.79, 5.69, 36.97], [-4.3, 0.64, 36.62], [-16.54, 0.64, 36.62], [-2.39, 1.77, 36.26], [-18.46, 1.77, 36.26], [-0.79, 0.5, 35.33], [-0.79, 3.94, 34.6], [-18.79, 2.21, 34.07], [-2.05, 2.21, 34.07], [-2.41, 6.64, 33.75], [-18.44, 6.64, 33.75], [-0.78, 5.37, 32.87], [-0.79, 2.16, 32.07], [-18.78, 0.42, 31.6], [-2.05, 0.38, 31.55], [-16.93, 1.6, 31.32], [-3.9, 1.6, 31.29], [-0.67, 3.73, 30.48], [-0.92, 0.31, 29.39], [-4.21, 2.17, 29.19], [-16.72, 2.15, 29.26], [-2.88, 3.46, 28.0], [-18.59, 3.22, 28.73], [-1.28, 2.26, 28.63], [-10.42, 0.74, 39.44], [-9.16, 5.82, 38.77], [-11.69, 5.83, 38.77], [-7.27, 0.25, 38.83], [-13.58, 0.24, 38.83], [-10.42, 2.32, 37.93], [-10.42, 5.69, 36.97], [-13.94, 0.64, 36.62], [-6.91, 0.64, 36.62], [-12.03, 1.77, 36.26], [-8.82, 1.77, 36.26], [-10.42, 0.5, 35.33], [-10.42, 3.94, 34.6], [-9.15, 2.21, 34.07], [-11.69, 2.21, 34.07], [-12.04, 6.64, 33.75], [-8.81, 6.64, 33.75], [-10.44, 5.37, 32.86], [-10.42, 2.18, 32.1], [-9.14, 0.39, 31.57], [-11.7, 0.43, 31.58], [-7.24, 1.51, 31.2], [-13.61, 1.51, 31.21], [-10.54, 3.74, 30.49], [-10.35, 0.42, 29.62], [-13.6, 2.03, 29.1], [-7.16, 2.22, 29.11], [-11.72, 3.23, 28.69], [-8.33, 3.74, 27.95], [-9.7, 2.29, 28.72]], "relaxed_positions_A": [[-8.03, 1.67, 6.64], [-8.04, 5.01, 6.64], [-12.54, 0.0, 7.0], [-9.95, 3.34, 6.99], [-6.96, 0.0, 8.26], [-9.1, 3.33, 8.26], [-11.24, 5.01, 8.6], [-11.24, 1.67, 8.6], [-8.03, 5.0, 10.01], [-8.04, 1.67, 10.01], [-12.4, 3.33, 10.42], [-10.08, 6.66, 10.42], [-6.87, 3.33, 11.64], [-9.19, 0.0, 11.64], [-11.24, 1.67, 12.13], [-11.24, 5.0, 12.13], [-8.03, 1.67, 13.38], [-8.03, 5.0, 13.38], [-12.4, 0.0, 13.87], [-10.08, 3.33, 13.87], [-6.87, 0.0, 15.1], [-9.19, 3.33, 15.1], [-11.24, 5.0, 15.58], [-11.24, 1.67, 15.58], [-8.03, 5.0, 16.84], [-8.03, 1.67, 16.84], [-12.4, 3.33, 17.33], [-10.08, 0.0, 17.33], [-6.87, 3.33, 18.55], [-9.19, 0.0, 18.55], [-11.24, 1.67, 19.04], [-11.24, 5.0, 19.04], [-8.03, 1.67, 20.29], [-8.03, 5.0, 20.29], [-12.4, 0.0, 20.78], [-10.08, 3.33, 20.78], [-6.86, 6.66, 22.0], [-9.2, 3.33, 22.0], [-11.26, 4.99, 22.43], [-11.28, 1.68, 22.43], [-8.01, 5.02, 23.85], [-8.04, 1.69, 23.85], [-12.37, 3.34, 24.15], [-10.22, 6.64, 24.12], [-6.65, 3.36, 25.31], [-9.39, 0.03, 25.31], [-11.37, 1.61, 25.9], [-11.14, 4.91, 26.01], [-1.61, 1.67, 6.64], [-1.61, 5.01, 6.64], [-6.12, 0.0, 7.0], [-3.52, 3.34, 6.99], [-0.54, 0.0, 8.26], [-2.68, 3.33, 8.26], [-4.82, 5.01, 8.6], [-4.82, 1.67, 8.6], [-1.6, 5.0, 10.01], [-1.61, 1.67, 10.01], [-5.98, 3.33, 10.42], [-3.66, 6.66, 10.42], [-0.44, 3.33, 11.64], [-2.77, 0.0, 11.64], [-4.82, 1.67, 12.13], [-4.82, 5.0, 12.13], [-1.61, 1.67, 13.38], [-1.61, 5.0, 13.38], [-5.98, 0.0, 13.87], [-3.66, 3.33, 13.87], [-0.44, 0.0, 15.1], [-2.77, 3.33, 15.1], [-4.82, 5.0, 15.58], [-4.82, 1.67, 15.58], [-1.61, 5.0, 16.84], [-1.61, 1.67, 16.84], [-5.98, 3.33, 17.33], [-3.66, 0.0, 17.33], [-0.44, 3.33, 18.55], [-2.77, 0.0, 18.55], [-4.82, 1.67, 19.04], [-4.82, 5.0, 19.04], [-1.61, 1.67, 20.29], [-1.61, 5.0, 20.29], [-5.98, 0.0, 20.78], [-3.66, 3.33, 20.78], [-0.44, 6.66, 22.0], [-2.76, 3.34, 21.99], [-4.78, 5.02, 22.43], [-4.79, 1.65, 22.43], [-1.51, 5.03, 23.9], [-1.64, 1.76, 23.84], [-5.83, 3.3, 24.12], [-3.68, 0.0, 24.15], [-0.14, 3.39, 25.41], [-2.85, 0.05, 25.36], [-4.91, 1.58, 26.01], [-4.67, 4.93, 25.91], [-14.46, 1.67, 6.64], [-14.46, 5.01, 6.64], [-18.96, 0.0, 7.0], [-16.37, 3.34, 6.99], [-13.38, 0.0, 8.26], [-15.52, 3.33, 8.26], [-17.66, 5.01, 8.6], [-17.67, 1.67, 8.6], [-14.45, 5.0, 10.01], [-14.46, 1.67, 10.01], [-18.83, 3.33, 10.42], [-16.5, 6.66, 10.42], [-13.29, 3.33, 11.64], [-15.62, 0.0, 11.64], [-17.66, 1.67, 12.13], [-17.66, 5.0, 12.13], [-14.45, 1.67, 13.38], [-14.45, 5.0, 13.38], [-18.83, 0.0, 13.87], [-16.5, 3.33, 13.87], [-13.29, 0.0, 15.1], [-15.62, 3.33, 15.1], [-17.66, 5.0, 15.58], [-17.66, 1.67, 15.58], [-14.45, 5.0, 16.84], [-14.45, 1.67, 16.84], [-18.83, 3.33, 17.33], [-16.5, 0.0, 17.33], [-13.29, 3.33, 18.55], [-15.62, 0.0, 18.55], [-17.66, 1.67, 19.04], [-17.66, 5.0, 19.04], [-14.45, 1.67, 20.29], [-14.45, 5.0, 20.29], [-18.83, 0.0, 20.78], [-16.5, 3.33, 20.78], [-13.3, 0.01, 21.99], [-15.62, 3.33, 22.0], [-17.72, 4.92, 22.46], [-17.61, 1.59, 22.46], [-14.41, 5.1, 23.84], [-14.54, 1.71, 23.9], [-18.61, 3.12, 24.23], [-16.71, 6.45, 24.23], [-13.2, 3.39, 25.36], [-15.91, 0.06, 25.41], [-18.22, 1.14, 26.07], [-17.1, 4.48, 26.07], [-15.24, 4.13, 39.46], [-13.98, 2.56, 38.79], [-16.5, 2.56, 38.79], [-12.08, 3.64, 38.85], [-18.4, 3.64, 38.85], [-15.24, 5.72, 37.95], [-15.24, 2.42, 36.99], [-18.75, 4.04, 36.64], [-11.73, 4.04, 36.63], [-16.84, 5.16, 36.27], [-13.64, 5.16, 36.28], [-15.24, 3.9, 35.34], [-15.24, 0.67, 34.62], [-13.97, 5.61, 34.09], [-16.5, 5.6, 34.09], [-16.86, 3.37, 33.77], [-13.62, 3.38, 33.77], [-15.24, 2.1, 32.9], [-15.25, 5.53, 32.02], [-14.0, 3.75, 31.53], [-16.53, 3.78, 31.61], [-12.07, 4.92, 31.3], [-18.42, 4.94, 31.34], [-15.35, 0.41, 30.37], [-15.01, 3.66, 29.36], [-18.64, 5.51, 29.25], [-11.79, 5.5, 29.21], [-16.77, 6.59, 28.7], [-13.13, 0.07, 27.98], [-14.82, 5.6, 28.54], [-5.61, 4.13, 39.46], [-4.34, 2.56, 38.79], [-6.87, 2.56, 38.79], [-2.45, 3.64, 38.85], [-8.76, 3.64, 38.85], [-5.6, 5.72, 37.95], [-5.61, 2.42, 36.99], [-9.12, 4.04, 36.64], [-2.09, 4.04, 36.63], [-7.21, 5.16, 36.27], [-4.0, 5.16, 36.28], [-5.6, 3.9, 35.34], [-5.6, 0.67, 34.62], [-4.34, 5.61, 34.09], [-6.87, 5.6, 34.09], [-7.22, 3.37, 33.77], [-3.99, 3.38, 33.77], [-5.6, 2.09, 32.89], [-5.59, 5.54, 32.07], [-4.33, 3.77, 31.58], [-6.87, 3.75, 31.58], [-2.41, 4.86, 31.2], [-8.8, 4.85, 31.23], [-5.54, 0.39, 30.41], [-5.73, 3.74, 29.62], [-8.88, 5.5, 29.09], [-2.43, 5.32, 29.03], [-7.74, 0.39, 27.92], [-4.32, 6.53, 28.65], [-6.37, 5.57, 28.66], [-0.79, 0.8, 39.46], [-18.8, 5.89, 38.79], [-2.05, 5.89, 38.79], [-16.9, 0.31, 38.85], [-3.95, 0.31, 38.85], [-0.79, 2.38, 37.95], [-0.79, 5.75, 36.99], [-4.3, 0.71, 36.64], [-16.54, 0.71, 36.63], [-2.39, 1.83, 36.27], [-18.46, 1.83, 36.28], [-0.79, 0.57, 35.34], [-0.79, 4.0, 34.62], [-18.79, 2.27, 34.09], [-2.05, 2.27, 34.09], [-2.41, 6.7, 33.77], [-18.44, 6.71, 33.77], [-0.79, 5.43, 32.9], [-0.78, 2.2, 32.02], [-18.77, 0.45, 31.61], [-2.03, 0.42, 31.53], [-16.88, 1.61, 31.34], [-3.95, 1.59, 31.3], [-0.68, 3.74, 30.37], [-1.02, 0.33, 29.36], [-4.25, 2.17, 29.21], [-16.65, 2.17, 29.25], [-2.9, 3.4, 27.98], [-18.53, 3.26, 28.7], [-1.21, 2.27, 28.54], [-10.42, 0.8, 39.46], [-9.16, 5.89, 38.79], [-11.68, 5.89, 38.79], [-7.27, 0.31, 38.85], [-13.58, 0.31, 38.85], [-10.42, 2.38, 37.95], [-10.42, 5.75, 36.99], [-13.94, 0.71, 36.64], [-6.91, 0.71, 36.63], [-12.03, 1.83, 36.27], [-8.82, 1.83, 36.28], [-10.42, 0.57, 35.34], [-10.42, 4.0, 34.62], [-9.15, 2.27, 34.09], [-11.69, 2.27, 34.09], [-12.04, 6.7, 33.77], [-8.81, 6.71, 33.77], [-10.43, 5.42, 32.89], [-10.44, 2.21, 32.07], [-9.16, 0.42, 31.58], [-11.7, 0.44, 31.58], [-7.23, 1.51, 31.22], [-13.62, 1.52, 31.2], [-10.49, 3.72, 30.41], [-10.31, 0.4, 29.62], [-13.6, 1.99, 29.03], [-7.15, 2.17, 29.09], [-11.71, 3.2, 28.65], [-8.29, 3.72, 27.93], [-9.66, 2.24, 28.66]], "largest_force_eV_per_A": 0.07}, "notes_on_the_results": {"warnings": ["The joined cell has rearranged, moving an atom of Ni in NiS by 1.2 Å, and another search could end elsewhere.", "Alone, the slab of NiS has rearranged, moving an atom of Ni by 1.3 Å, much as in the joined cell. Its bare levels are that slab's, and the work is measured against it."]}, "run_times": ["structure search with the learned potential PET-MAD and D3 (264 atoms): 491 s on 16 vCPUs (AMD EPYC).", "r²SCAN+rVV10 potentials and edges of a bulk crystal in our DFT code (8 atoms): 4 s on 16 vCPUs (AMD EPYC).", "HSE06 band edges of a bulk crystal in our DFT code (8 atoms): 7 s on 16 vCPUs (AMD EPYC).", "r²SCAN+rVV10 relaxation of a slab in our DFT code (264 atoms): 2,429 s on 60 vCPUs (Intel Xeon).", "r²SCAN+rVV10 single point of a slab in our DFT code (264 atoms): 1,081 s on 60 vCPUs (Intel Xeon).", "r²SCAN+rVV10 relaxation of a slab in our DFT code, 2 runs (120 to 144 atoms): 322 to 757 s each on 16 vCPUs (AMD EPYC).", "r²SCAN+rVV10 single point of a slab in our DFT code, 2 runs (120 to 144 atoms): 191 to 230 s each on 16 vCPUs (AMD EPYC)."]}